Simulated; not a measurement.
{"formula": "SnSiF6", "space_group": "C2/c", "property": "effective masses", "method": {"name": "r²SCAN without spin–orbit coupling or phonons, as the bare bands' conductivity masses, averaged over each edge's carriers at 300 K", "program": "The DFT code and BoltzTraP2 26.3.1", "known_error": "We have no test on bands as narrow as its holes', whose masses depend strongly on the functional, and whose real carriers often hop as small polarons, while in our tests the electrons' masses of 12 semiconductors were 8% off HSE06's."}, "notes": ["A carrier's mass is the harmonic mean over directions.", "The distance to the next band is the least at one k-point, among the states within 0.1 eV of the edge.", "Spin–orbit coupling on its heavy atoms can change the masses markedly.", "Coordinates of k are in the reciprocal axes of the conventional cell.", "The remaining notes are on the crystal's structure and ground state.", "The gap of a halide in r²SCAN is typically 25 to 35% too narrow, by our tests."], "values": {"electron_mass_mₑ": 0.87, "electron_masses_by_direction_mₑ": {"along a": 0.64, "normal to the ab plane": 1.0, "along b": 1.1}, "electron_density_of_states_mass_mₑ": 0.9, "effective_density_of_conduction_states_at_300_K_per_cm3": 2.1e+19, "conduction_bottom_at": "zone-boundary point k = (1, 0, 0)", "distance_to_the_next_conduction_band_eV": 0.67, "hole_mass_mₑ": 3.1, "hole_masses_by_direction_mₑ": {"at 3° from a": 1.4, "at 3° from the normal to the ab plane": 8.2, "along b": 11}, "hole_density_of_states_mass_mₑ": 4.8, "effective_density_of_valence_states_at_300_K_per_cm3": 2.7e+20, "valence_top_at": "zone-boundary point k = (1, 0, 0)", "distance_to_the_next_valence_band_eV": 0.0}, "structure": {"cell": {"a": 9.285, "b": 4.861, "c": 9.304, "beta": 103.39}, "sites": [["Sn", "4e", 0, 0.2367, 0.25], ["Si", "4c", 0.25, 0.25, 0], ["F", "8f", 0.0942, 0.3955, 0.8871], ["F", "8f", 0.1519, 0.0294, 0.5157], ["F", "8f", 0.2027, 0.3888, 0.1506]], "relaxed_in": "r²SCAN", "starting_structure": "a guess, made by putting other elements into another crystal's structure, and relaxing or resizing it with learned potentials"}, "ground_state": {"method": "r²SCAN", "program": "dft", "energy_above_hull_meV_per_atom": 0, "magnetic_order": "none"}, "run_times": {"this_property": ["r²SCAN single point with band energies, 5 runs (16 atoms, 50 k-points): from 6 s (bands at 82 k-points) to 16 s (bands at 320 k-points) on 16 vCPUs (AMD EPYC), summing to 54 s.", "BoltzTraP2, band interpolation and Boltzmann transport (16 atoms, 4 bands, 601 irreducible k-points): 8 s on 4 vCPUs (AMD EPYC).", "Together these used 15 vCPU-minutes."]}}